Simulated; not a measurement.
{"material": "R3m GeTe(11-20) on P2₁/c As₂Se₃(010)", "family": "junctions of semiconductors and insulators", "design": {"substrate": "As2Se3", "film": "GeTe", "fit": 1}, "method": "One abrupt interface between two stoichiometric slabs in vacuum, at 0 K, with the film strained to the substrate. Indices are on the axes of each space group's standard setting. Each crystal was relaxed beforehand in r²SCAN+rVV10 in VASP. The learned potential PET-MAD ranked its faces and endings, and with D3 chose the arrangement, and but for magnetic metals and some other magnets set the film's thinning and inner displacements and each slab's far face, which DFT holds as they are. r²SCAN+rVV10 in our DFT code (PAW, 480 eV, dipole correction) relaxed up to 6 Å on each side of the interface, and the same atoms of each slab alone, for up to three pairs of endings. The values are those of the pair with the highest work of separation less the cost of its two cuts, which is the potential's less what the bare slabs gain in DFT. Band edges are those of the unstrained bulk crystals in HSE06, plus any spin–orbit shift, lined up by the atoms' potentials in each slab's middle, and followed to the interface along any field there. The spin–orbit shifts of GeTe are HSE06's own, on that build. They're how far the whole zone's edges move, against the mean potential, when the coupling is turned on. The spin–orbit shifts of As₂Se₃ are from r²SCAN in VASP.", "check_against_measurements": {"summary": "The valence offsets were compared with published measurements on 103 pairs, whatever face was measured, and the conduction offsets on 40, many of them derived from measured gaps. They were 0.91 and 0.93 eV off (root mean square). Half of the valence offsets were within 0.38 eV, but 19 missed by over 1 eV, and the worst by 3.9 eV. Sorted afterwards, those with a face that is said to be made neutral by a partly filled plane, or with a warning of a field, did no better than predicting no change, and those with a gap of over 6 eV were about 1.2 eV off. The work and the dipole are unchecked. About a fifth of the library was added after this comparison: most of its magnets, ordered alloys and semimetals, every crystal of over 24 atoms, and those with Pr, Nd or a noble gas.", "properties": {"valence offset": {"bar": "missed, with a mean error in a change of 0.92 eV, against a bar of 0.35 and 1.76 for predicting no change", "least_change_taken_as_resolved": "0.95 eV"}, "conduction offset": {"bar": "missed, with a mean error in a change of 0.70 eV, against a bar of 0.35 and 1.42 for predicting no change", "least_change_taken_as_resolved": "0.95 eV"}}}, "known_limit": "Our DFT code often warns that a k-mesh, which is shifted off Γ, lacks the crystal's symmetry. For 107 bulk crystals with that warning, the HSE06 gaps were within 0.1 eV of VASP's. Its effect on the slabs is untested.", "warnings": ["Nothing tests how far the two crystals would react in time, or whether this interface could be grown. Other faces, endings or oxygen contents can give very different values."], "caution": "Some of these results are doubtful; see the notes after them.", "substrate": {"formula": "As2Se3", "space_group": "P2_1/c", "lattice_lengths_A": [4.306, 9.982, 12.828], "face": "(010)", "cells_in_the_ending": 1, "outer_planes_before_relaxing": "Se₂, As₂Se at 1.0 Å, As₂Se at 2.2 Å, Se₂ at 3.0 Å", "on_the_relaxed_bare_face": "each element's outermost atom lies at a depth of 0.0 Å for Se and 0.8 Å for As", "hse06_gap_eV": 1.95, "r2scan_rvv10_gap_without_spin_orbit_coupling_eV": 1.47, "spin_orbit_coupling_included": true, "bare_ionisation_energy_eV": 5.66, "bare_electron_affinity_eV": 3.71}, "film": {"formula": "GeTe", "space_group": "R3m", "lattice_lengths_A": [4.177, 4.177, 10.751], "face": "(11-20)", "cells_in_the_ending": 1, "outer_planes_before_relaxing": "GeTe, GeTe at 2.1 Å", "on_the_relaxed_bare_face": "each element's outermost atom lies at a depth of 0.0 Å for Te and 0.2 Å for Ge", "note": "The lattice lengths are the unstrained crystal's, and the bare levels the strained film's.", "hse06_gap_eV": 0.6, "r2scan_rvv10_gap_without_spin_orbit_coupling_eV": 0.55, "spin_orbit_coupling_included": true, "bare_ionisation_energy_eV": 4.68, "bare_electron_affinity_eV": 4.08}, "fit": "2 cells of GeTe(11-20) on 1 of As₂Se₃(010), with [1-10-1] along [100], in 52.2 Å² and 94 atoms; the film is strained by +2.3% and −1.6% in the plane and +0.1% along its normal", "values": {"valence_offset_eV": 1.2, "conduction_offset_eV": -0.14, "work_of_separation_J_per_m2": 0.37, "shortest_distance_across_A": 3.26, "interface_dipole_eV": 0.22, "alignment": "between types I and II, as the two conduction edges are nearly level"}, "standard_errors": {}, "definitions": {"valence_offset_eV": "The film's valence edge less the substrate's.", "conduction_offset_eV": "The film's conduction edge less the substrate's.", "work_of_separation_J_per_m2": "The energy to part the interface into two relaxed slabs, with the film still strained.", "shortest_distance_across_A": "The shortest distance between an atom of the substrate and one of the film.", "interface_dipole_eV": "How far joining raises the film's levels against the substrate's, from where a common vacuum level puts them."}, "search": ["the learned potential PET-MAD, with D3's dispersion, relaxed 32 placings, and has a work of separation of 0.39 J/m² for this one", "As₂Se₃ ends, before relaxing and in one cell of its face, in Se₂, As₂Se at 1.0 Å, As₂Se at 2.2 Å, Se₂ at 3.0 Å", "GeTe ends, before relaxing and in one cell of its face, in GeTe, GeTe at 2.1 Å"], "other_endings": [], "bonding": "shortest distance across 3.26 Å (Ge–Se, the film's atom first); contacts within 1.17 times their covalent radii and 0.7 Å of both atoms' shortest: none", "structure": {"cell_A": [[4.306, 0.0, 0.0], [-0.109, 12.122, 0.0], [0.0, 0.0, 60.48]], "symbols": "Se Se As As Se Se As As Se Se Se Se As As Se Se As As Se Se Se Se As As Se Se As As Se Se Se Se As As Se Se As As Se Se Se Se As As Se Se As As Se Se Ge Te Ge Te Ge Te Ge Te Ge Te Ge Te Ge Te Ge Te Ge Te Ge Te Ge Te Ge Te Ge Te Ge Te Ge Te Ge Te Ge Te Ge Te Ge Te Ge Te Ge Te Ge Te", "substrate_atoms": 50, "positions_from_the_learned_potential_A": [[2.31, 10.37, 7.01], [2.38, 4.96, 7.17], [3.85, 12.05, 7.86], [3.94, 3.3, 8.0], [0.33, 7.64, 8.06], [2.53, 1.57, 9.0], [1.75, 9.35, 9.1], [1.75, 6.02, 9.21], [0.17, 11.0, 9.92], [0.22, 4.33, 10.1], [4.12, 7.92, 12.0], [4.18, 1.18, 12.28], [2.62, 6.2, 12.84], [2.61, 2.86, 13.06], [1.81, 10.65, 13.11], [4.01, 4.59, 14.07], [0.4, 8.92, 14.12], [0.52, 0.13, 14.33], [1.97, 7.25, 14.9], [2.02, 1.86, 15.18], [2.17, 10.26, 16.99], [2.23, 4.88, 17.27], [3.68, 11.99, 17.84], [3.8, 3.2, 18.05], [0.18, 7.53, 18.1], [2.39, 1.47, 19.06], [1.59, 9.26, 19.11], [1.58, 5.93, 19.33], [0.02, 10.94, 19.89], [0.07, 4.2, 20.17], [4.12, 7.92, 21.98], [4.18, 1.18, 22.26], [2.62, 6.2, 22.83], [2.61, 2.86, 23.04], [1.81, 10.65, 23.09], [4.01, 4.59, 24.05], [0.4, 8.92, 24.1], [0.52, 0.13, 24.32], [1.97, 7.25, 24.88], [2.02, 1.86, 25.16], [2.36, 10.32, 27.07], [2.43, 4.96, 27.25], [3.89, 12.03, 27.88], [3.98, 3.27, 28.01], [0.37, 7.62, 28.27], [2.54, 1.54, 28.92], [1.81, 9.34, 29.21], [1.83, 5.98, 29.34], [0.25, 11.04, 30.02], [0.31, 4.24, 30.16], [2.56, 4.59, 53.22], [2.53, 7.95, 53.47], [0.48, 7.76, 51.6], [0.37, 4.88, 51.42], [2.77, 4.57, 49.11], [2.56, 7.91, 49.19], [0.69, 7.74, 47.13], [0.43, 4.84, 47.13], [2.87, 4.71, 45.04], [2.55, 7.87, 45.04], [0.69, 7.74, 42.95], [0.43, 4.84, 42.95], [2.87, 4.71, 40.86], [2.55, 7.87, 40.86], [0.69, 7.74, 38.77], [0.43, 4.84, 38.77], [2.8, 4.58, 36.74], [2.55, 7.9, 36.7], [0.51, 7.72, 34.34], [0.37, 4.85, 34.47], [2.61, 4.49, 32.59], [2.53, 7.91, 32.44], [2.51, 10.65, 53.22], [2.59, 1.88, 53.47], [0.53, 1.69, 51.6], [0.32, 10.94, 51.42], [2.71, 10.63, 49.11], [2.61, 1.84, 49.19], [0.75, 1.68, 47.13], [0.37, 10.9, 47.13], [2.82, 10.77, 45.04], [2.61, 1.81, 45.04], [0.75, 1.68, 42.95], [0.37, 10.9, 42.95], [2.82, 10.77, 40.86], [2.61, 1.81, 40.86], [0.75, 1.68, 38.77], [0.37, 10.9, 38.77], [2.74, 10.63, 36.74], [2.64, 1.84, 36.74], [0.56, 1.66, 34.41], [0.33, 10.92, 34.47], [2.56, 10.62, 32.6], [2.62, 1.8, 32.56]], "relaxed_positions_A": [[2.31, 10.37, 7.01], [2.38, 4.96, 7.17], [3.85, 12.05, 7.86], [3.94, 3.3, 8.0], [0.33, 7.64, 8.06], [2.53, 1.57, 9.0], [1.75, 9.35, 9.1], [1.75, 6.02, 9.21], [0.17, 11.0, 9.92], [0.22, 4.33, 10.1], [4.12, 7.92, 12.0], [4.18, 1.18, 12.28], [2.62, 6.2, 12.84], [2.61, 2.86, 13.06], [1.81, 10.65, 13.11], [4.01, 4.59, 14.07], [0.4, 8.92, 14.12], [0.52, 0.13, 14.33], [1.97, 7.25, 14.9], [2.02, 1.86, 15.18], [2.17, 10.26, 16.99], [2.23, 4.88, 17.27], [3.68, 11.99, 17.84], [3.8, 3.2, 18.05], [0.18, 7.53, 18.1], [2.39, 1.47, 19.06], [1.59, 9.26, 19.11], [1.58, 5.93, 19.33], [0.02, 10.94, 19.89], [0.07, 4.2, 20.17], [4.12, 7.92, 21.98], [4.18, 1.18, 22.26], [2.62, 6.2, 22.83], [2.61, 2.86, 23.04], [1.81, 10.65, 23.09], [4.01, 4.59, 24.05], [0.4, 8.92, 24.1], [0.52, 0.13, 24.32], [1.97, 7.25, 24.88], [2.02, 1.86, 25.16], [2.38, 10.27, 27.05], [2.44, 4.95, 27.26], [3.89, 11.99, 27.85], [3.99, 3.25, 27.97], [0.39, 7.59, 28.27], [2.57, 1.51, 28.92], [1.82, 9.32, 29.21], [1.82, 5.92, 29.37], [0.26, 11.04, 29.99], [0.3, 4.18, 30.14], [2.56, 4.6, 53.19], [2.53, 7.96, 53.43], [0.48, 7.77, 51.56], [0.37, 4.89, 51.38], [2.77, 4.58, 49.08], [2.56, 7.92, 49.16], [0.69, 7.75, 47.09], [0.43, 4.85, 47.1], [2.87, 4.72, 45.0], [2.55, 7.89, 45.01], [0.69, 7.75, 42.91], [0.43, 4.85, 42.92], [2.87, 4.72, 40.82], [2.55, 7.89, 40.83], [0.69, 7.75, 38.73], [0.43, 4.85, 38.74], [2.76, 4.57, 36.76], [2.52, 7.9, 36.63], [0.51, 7.72, 34.37], [0.35, 4.84, 34.5], [2.56, 4.48, 32.66], [2.51, 7.92, 32.45], [2.51, 10.66, 53.19], [2.59, 1.9, 53.43], [0.53, 1.71, 51.56], [0.32, 10.95, 51.38], [2.71, 10.64, 49.08], [2.61, 1.86, 49.16], [0.75, 1.69, 47.09], [0.37, 10.92, 47.1], [2.82, 10.78, 45.0], [2.61, 1.82, 45.01], [0.75, 1.69, 42.91], [0.37, 10.92, 42.92], [2.82, 10.78, 40.82], [2.61, 1.82, 40.83], [0.75, 1.69, 38.73], [0.37, 10.92, 38.74], [2.71, 10.64, 36.75], [2.61, 1.84, 36.68], [0.53, 1.67, 34.43], [0.3, 10.91, 34.5], [2.5, 10.6, 32.66], [2.57, 1.81, 32.56]], "largest_force_eV_per_A": 0.021}, "notes_on_the_results": {"warnings": ["The comparison with measurements had no search of the whole zone, and took every spin–orbit shift from r²SCAN, so it doesn't test how the edges of GeTe are found here."]}, "run_times": ["structure search with the learned potential PET-MAD and D3 (94 atoms): 148 s on 16 vCPUs (AMD EPYC).", "r²SCAN+rVV10 potentials and edges of a bulk crystal in our DFT code, 2 runs (2 to 20 atoms): 7 to 11 s each on 16 vCPUs (AMD EPYC).", "HSE06 band edges of a bulk crystal in our DFT code, 2 runs (2 to 20 atoms): 11 to 35 s each on 16 vCPUs (AMD EPYC).", "r²SCAN+rVV10 relaxation of a slab in our DFT code, 3 runs (44 to 94 atoms): 52 to 320 s each on 16 vCPUs (AMD EPYC).", "r²SCAN+rVV10 single point of a slab in our DFT code, 3 runs (44 to 94 atoms): 36 to 112 s each on 16 vCPUs (AMD EPYC, Intel Xeon).", "HSE06 band edges of As₂Se₃, at listed points and over the zone, in our DFT code (20 atoms): 42 s on 16 vCPUs (Intel Xeon).", "HSE06 band edges of GeTe, at listed points and over the zone, in our DFT code (2 atoms): 11 s on 16 vCPUs (AMD EPYC).", "HSE06 band edges of GeTe over the zone, without and with spin–orbit coupling, each started from r²SCAN, in our DFT code (2 atoms): 110 s on 16 vCPUs (Intel Xeon)."]}